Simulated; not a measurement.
{"formula": "Bi6Ti3RuO18", "space_group": "P1", "property": "Bader charges", "method": {"name": "r²SCAN, with Bader's analysis of the density", "program": "our DFT code", "known_error": "In our tests on over 100 crystals, our DFT code's and VASP's mean charges of an element differed by 0.01 e in the median, and by about 0.3 e at most, in perchlorates, where our DFT code's match a calculation with all the electrons."}, "notes": ["Sites are numbered by element in the order of the structure's list, and are given only where an element's atoms differ by 0.05 e or more.", "A Bader charge is not an oxidation state: in a salt it's usually smaller, and in an alloy it also counts how the atoms share the space.", "Our own script averages the atoms' charges, and gives any maximum of the density on a bond between two like atoms of a non-metal or metalloid to those atoms.", "Electrons between the atoms, as in an electride, count as an atom's unless the density has a maximum there.", "The values leave out spin–orbit coupling.", "The remaining notes are on the crystal's structure and ground state.", "Without a U, r²SCAN can turn an insulating oxide or halide with moments into a metal.", "The magnetic orders were compared without spin–orbit coupling, which is strong on Ru, and can change which is lowest.", "r²SCAN can give a metal moments that are too large, or that the real one lacks, and can choose the wrong order."], "caution": "The crystal's structure or ground state is in some doubt; see the notes after the results.", "structure": {"cell": {"a": 5.343, "b": 5.392, "c": 12.88, "alpha": 89.89, "beta": 101.98, "gamma": 90.22}, "sites": [["Bi", "1a", 0, 0, 0], ["Bi", "1a", 0.0694, 0.4859, 0.2073], ["Bi", "1a", 0.2818, 0.4958, 0.6076], ["Bi", "1a", 0.4685, 0.5082, 0.0013], ["Bi", "1a", 0.6073, 0.9983, 0.2054], ["Bi", "1a", 0.7747, 0.0061, 0.6096], ["Ti", "1a", 0.1963, 0.0403, 0.4223], ["Ti", "1a", 0.3633, 0.0483, 0.7762], ["Ti", "1a", 0.868, 0.5512, 0.7774], ["Ru", "1a", 0.6903, 0.5562, 0.4262], ["O", "1a", 0.0459, 0.0834, 0.2821], ["O", "1a", 0.0603, 0.2828, 0.7279], ["O", "1a", 0.1221, 0.7813, 0.7272], ["O", "1a", 0.2744, 0.2668, 0.1001], ["O", "1a", 0.2884, 0.7663, 0.0989], ["O", "1a", 0.3452, 0.0927, 0.5829], ["O", "1a", 0.3855, 0.044, 0.9131], ["O", "1a", 0.3937, 0.3728, 0.4111], ["O", "1a", 0.4822, 0.8611, 0.4094], ["O", "1a", 0.5563, 0.3621, 0.7569], ["O", "1a", 0.6572, 0.8622, 0.7578], ["O", "1a", 0.6908, 0.5903, 0.583], ["O", "1a", 0.69, 0.5585, 0.2824], ["O", "1a", 0.7729, 0.2703, 0.0999], ["O", "1a", 0.7873, 0.7678, 0.1009], ["O", "1a", 0.9176, 0.2953, 0.463], ["O", "1a", 0.9903, 0.7827, 0.4567], ["O", "1a", 0.9795, 0.5517, 0.9142]], "relaxed_in": "r²SCAN", "starting_structure": "a guess, made by putting other elements into another crystal's structure, and relaxing or resizing it with learned potentials"}, "values": {"mean_charges_e": {"Bi": 2.01, "Ti": 2.3, "Ru": 2.23, "O": -1.18}, "charges_of_unlike_sites_e": {"Bi1": 1.99, "Bi2": 2.02, "Bi3": 2.04, "Bi4": 1.98, "Bi5": 2.01, "Bi6": 2.02, "O1": -1.2, "O2": -1.27, "O3": -1.26, "O4": -1.23, "O5": -1.23, "O6": -1.28, "O7": -1.16, "O8": -1.01, "O9": -1.11, "O10": -1.25, "O11": -1.25, "O12": -1.19, "O13": -1.01, "O14": -1.22, "O15": -1.23, "O16": -1.02, "O17": -1.12, "O18": -1.16}, "mean_basin_volumes_Å3": {"Bi": 17.6, "Ti": 7.2, "Ru": 9.4, "O": 12.6}}, "ground_state": {"method": "r²SCAN", "program": "our DFT code", "energy_above_hull_meV_per_atom": 6, "magnetic_order": "ferromagnetic", "kind_of_order_is_decided_in_this_method": false}, "notes_on_the_results": {"notes": ["The remaining notes are on the crystal's structure and ground state.", "The magnetic order is undecided, since the lowest states are too close to rank with confidence.", "The ground state's Fermi level lies about 1.4 eV below a gap of about 1.0 eV, with 4 holes between them for every 28 atoms."]}, "run_times": {"this_property": ["Our DFT code, r²SCAN single point with Bader charges (28 atoms, 280 k-points, spin-polarised): 4.2 min on 16 vCPUs (AMD EPYC)."]}}